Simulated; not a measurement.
{"subject": "Segregation of Sc to the Σ3 (111)[1-10] symmetric tilt boundary of Mo (bcc)", "series": ["Guests at the Σ3 (111)[1-10] symmetric tilt boundary of Mo (bcc), in which the guest changes", "Sc at the grain boundaries of Mo (bcc), in which the boundary changes", "Sc at the Σ3 (111)[1-10] symmetric tilt boundary of bcc metals, in which the host changes"], "method": "Plane-wave PAW r²SCAN, at a cutoff of 450 eV, with no spin–orbit coupling, zero-point energy or entropy. The periodic cell has 120 sites and one guest for every 0.69 nm² of the boundary, 8.9 Å from its images. Its size is fixed, and its second boundary, whose atoms are held, is 13.9 Å away. The learned potential PET-MAD proposed forms at the boundary from 24 starts. r²SCAN relaxed 7 of those forms, mostly the likeliest to be lowest. The perfect crystal, in a cell of 128 sites, was searched likewise. The starts had the guest both on sites and in holes, and an atom that it replaces goes to the perfect crystal. The boundary has more symmetry than the whole cell, so some of the forms that were relaxed may be near copies. Only the lowest of any that match is listed. A guest beside a vacancy wasn't tried, and a large one may lie lower there. Relaxations ran to 0.015 eV/Å, looser than the program's default, on 6 k-points with a Gaussian smearing of 0.25 eV. Each energy is a single point on 30 k-points, at a smearing of 0.15 eV, with a search for lower electronic states, extrapolated to no smearing. In those the program solves a few k-points and interpolates to the rest, which isn't its default, and the search's trials take a coarser mesh. The other cells' meshes are about as dense. The other methods are such single points on r²SCAN's lowest structures, scaled to their own volume of Mo: PBEsol (300 eV, lengths × 0.9932) and RPBE (300 eV, lengths × 1.008). Neighbours are an element's atoms up to 1.25 times as far as its nearest. A segregation energy is a form's energy less that of the guest's lowest form in the perfect crystal, so a negative one means that the boundary binds it. Whether the guest would dissolve or precipitate isn't tested.", "known_errors": "In our tests on 14 cases in metals, twice the area moved the lowest segregation energy by 0.04 eV on average (6% of the mean size, and at most 0.20 eV), and the change in the work of separation by 0.05 eV on average (5% of the mean size, and at most 0.39 eV). Harder searches on other potentials found a form over 0.05 eV lower, in the bulk or at the boundary, in none of 40 random cases, and on the faces in 1 of 40.", "lab_check": "This sort missed its lab check, of segregation energies in metals. Differences between guests' enthalpies in one metal were off by 0.43 eV, or 139% of their measured size. The median of three of our higher-energy boundaries stood for a polycrystal. Ours is the lowest site's energy at 0 K, while a measurement is made hot, and averages over many sites.", "clean_boundary": {"method": "r²SCAN", "crystal": "bcc", "sigma": 3, "disorientation_deg": 60.0, "energy_J_m2": 2.026, "excess_volume_A": 0.26, "work_of_separation_J_m2": 4.41, "roomiest_hole_radius_A": 2.1, "roomiest_hole_radius_in_the_bulk_A": 1.76, "repeat_in_coincidence_cells": 1, "found_by": "A search of 2,861 trials on interatomic potentials, ranked by the learned PET-MAD, varied the grains' slide, the boundary's number of atoms and its repeat, at the crystal's composition. r²SCAN relaxed the lowest candidates, and this is the lowest of those that ended soundly, or the simplest that ties with it. Another form lies within 3% of its energy."}, "in_the_perfect_crystal": [{"form": "in place of Mo", "r²SCAN": {"site_without_the_guest": {"neighbours": "14 Mo at a mean 2.91 Å", "Voronoi_volume_A3": 15.6}, "guest_to_neighbours_A": {"Mo": [2.78, 2.78, 2.78, 2.78, 2.78, 2.78, 2.78, 2.78, 3.15, 3.15, 3.15, 3.15, 3.15, 3.15]}, "guest_Voronoi_volume_A3": 16.3, "largest_move_of_the_host_A": 0.05, "guest_Bader_charge_e": 1.36}}], "at_the_boundary": [{"form": "in place of Mo, on the plane (the roomiest site)", "r²SCAN": {"site_without_the_guest": {"neighbours": "14 Mo at a mean 3.00 Å", "Voronoi_volume_A3": 18.1}, "guest_to_neighbours_A": {"Mo": [2.84, 2.85, 2.9, 2.9, 2.9, 2.92, 2.98, 2.98, 3.15, 3.16, 3.22, 3.24, 3.3, 3.31]}, "guest_Voronoi_volume_A3": 19.1, "largest_move_of_the_host_A": 0.11, "guest_Bader_charge_e": 1.46, "segregation_energy_eV": -0.45}}, {"form": "in place of Mo, 1.9 Å from the plane", "r²SCAN": {"site_without_the_guest": {"neighbours": "13 Mo at a mean 2.93 Å", "Voronoi_volume_A3": 17.0}, "guest_off_that_site_A": 0.38, "guest_to_neighbours_A": {"Mo": [2.73, 2.74, 2.74, 2.92, 2.93, 2.94, 2.96, 3.05, 3.11, 3.16, 3.38, 3.39, 3.41]}, "guest_Voronoi_volume_A3": 18.5, "largest_move_of_the_host_A": 0.17, "guest_Bader_charge_e": 1.43, "segregation_energy_eV": -0.43}}, {"form": "in place of Mo, 2.9 Å from the plane", "r²SCAN": {"site_without_the_guest": {"neighbours": "14 Mo at a mean 2.90 Å", "Voronoi_volume_A3": 15.7}, "guest_to_neighbours_A": {"Mo": [2.79, 2.79, 2.79, 2.79, 2.79, 2.8, 2.8, 2.9, 3.04, 3.04, 3.04, 3.16, 3.17, 3.17]}, "guest_Voronoi_volume_A3": 16.4, "largest_move_of_the_host_A": 0.08, "guest_Bader_charge_e": 1.39, "segregation_energy_eV": 0.2}}, {"form": "in place of Mo, 3.8 Å from the plane", "r²SCAN": {"site_without_the_guest": {"neighbours": "14 Mo at a mean 2.90 Å", "Voronoi_volume_A3": 15.4}, "guest_to_neighbours_A": {"Mo": [2.64, 2.77, 2.77, 2.78, 2.78, 2.79, 2.79, 2.79, 3.14, 3.14, 3.14, 3.16, 3.17, 3.18]}, "guest_Voronoi_volume_A3": 16.1, "largest_move_of_the_host_A": 0.07, "guest_Bader_charge_e": 1.34, "segregation_energy_eV": 0.25}}, {"form": "in place of Mo, 1.2 Å from the plane (the tightest site)", "r²SCAN": {"site_without_the_guest": {"neighbours": "10 Mo at a mean 2.77 Å", "Voronoi_volume_A3": 15.4}, "guest_to_neighbours_A": {"Mo": [2.45, 2.67, 2.72, 2.74, 2.77, 2.82, 2.95, 3.04, 3.05]}, "guest_Voronoi_volume_A3": 16.6, "largest_move_of_the_host_A": 0.15, "guest_Bader_charge_e": 1.22, "segregation_energy_eV": 0.87}}], "lowest_form": {"segregation_energy_eV": {"r²SCAN": -0.45, "PBEsol": -0.31, "RPBE": -0.41}, "agreement": "The methods agree on the sign. In r²SCAN, PBEsol and RPBE the boundary binds the guest. They span 0.14 eV, or 31% of the largest."}, "cohesion": {"method": "The cell is parted at the weakest cut that was found for the clean boundary (others may be as weak) by 13 Å of vacuum, with a dipole correction, and relaxed. The change in the work of separation is the guest's energy on the faces less that in its lowest form at the boundary (Rice and Wang's measure), so a positive one strengthens it and a negative one embrittles it. This is ideal brittle parting, with no plasticity, and it matters only as far as the guest gathers there. r²SCAN relaxed 2 of the potential's forms on the faces.", "lab_check": "This sort passed its lab check, of the sign of a guest's effect on cohesion in metals. Most of those measurements are loose, and the size of the change is unchecked.", "with_the_guest_in_its_lowest_form_on_or_just_under_either_face": {"form": "in place of Mo, 0.4 Å beyond the outermost plane of a face", "r²SCAN": {"site_without_the_guest": {"neighbours": "7 Mo at a mean 2.75 Å"}, "guest_off_that_site_A": 0.42, "guest_to_neighbours_A": {"Mo": [2.86, 2.88, 2.88, 2.88, 3.15, 3.15, 3.15]}, "largest_move_of_the_host_A": 0.08, "guest_Bader_charge_e": 1.33, "change_in_work_function_eV": -0.39, "segregation_energy_eV": -1.46}, "change_in_work_of_separation_eV_per_guest": {"r²SCAN": -1.0, "PBEsol": -1.14, "RPBE": -0.93}, "at_this_coverage": {"r²SCAN": {"J_m2": -0.23, "percent_of_the_clean_work": -5.3}}, "agreement": "The methods agree on the sign. In r²SCAN, PBEsol and RPBE it lowers the work of separation of the boundary. They span 0.21 eV, or 18% of the largest."}, "with_the_guest_left_where_that_cut_finds_it": "the same form"}, "structure": {"about": "The lowest form at the boundary, relaxed in r²SCAN, in Å, from the guest outwards. The boundary is normal to z.", "cell": [[8.912, 0.0, 0.0], [4.456, 7.718, 0.0], [0.0, 0.0, 27.811]], "atoms": "Sc 0.00 0.00 0.00; Mo -0.05 -2.54 -1.26; Mo -2.24 1.22 1.25; Mo 0.05 -0.11 2.89; Mo -0.05 0.11 -2.89; Mo 2.33 1.22 1.24; Mo 2.23 1.42 -1.23; Mo -2.32 1.42 -1.22; Mo 0.05 -2.73 1.21; Mo 0.05 2.47 1.95; Mo 2.18 -1.18 -1.95; Mo -2.27 -1.18 -1.95; Mo -2.18 -1.39 1.95; Mo 2.28 -1.39 1.95; Mo -0.05 2.68 -1.94; Mo -2.25 -3.84 0.01; Mo -4.46 -0.03 -0.01; Mo -0.05 -2.47 -3.81; Mo -2.19 1.19 3.81; Mo 2.28 1.19 3.81; Mo 2.19 1.40 -3.81; Mo -2.28 1.40 -3.81; Mo 0.05 -2.68 3.80; Mo 2.20 -3.74 -2.89; Mo -2.17 3.77 2.89; Mo -2.29 -3.74 -2.89; Mo 2.26 3.76 2.89; Mo -4.41 -0.13 2.89; Mo 4.41 0.10 -2.89; Mo -4.50 -2.46 -1.22; Mo -4.41 -2.68 1.22; Mo 0.05 2.46 4.70; Mo 2.18 -1.17 -4.70; Mo -2.28 -1.17 -4.70; Mo -2.18 -1.40 4.70; Mo 2.28 -1.40 4.70; Mo -0.05 2.69 -4.70; Mo 4.50 2.48 1.95; Mo 4.41 2.67 -1.95; Mo 0.05 -0.11 5.58; Mo -0.05 0.12 -5.59; Mo -4.50 -2.46 -3.80; Mo -4.41 -2.68 3.80; Mo 4.51 2.46 4.69; Mo -0.05 -2.45 -6.52; Mo -2.18 1.17 6.52; Mo 4.41 2.69 -4.70; Mo 2.28 1.17 6.52; Mo 2.18 1.41 -6.52; Mo -2.28 1.41 -6.52; Mo 0.05 -2.69 6.52; Mo 2.18 -3.74 -5.60; Mo -2.18 3.75 5.60; Mo -2.28 -3.74 -5.60; Mo 2.28 3.75 5.60; Mo -4.40 -0.11 5.60; Mo 4.41 0.12 -5.60; Mo -6.66 -3.84 0.00; Mo 0.05 2.45 7.41; Mo 2.17 -1.16 -7.42; Mo -2.28 -1.16 -7.42; Mo -2.17 -1.40 7.41; Mo 2.28 -1.40 7.42; Mo -0.05 2.69 -7.42; Mo -4.51 -2.45 -6.52; Mo -4.40 -2.69 6.52; Mo 0.05 -0.12 8.34; Mo -0.05 0.13 -8.34; Mo 4.51 2.45 7.42; Mo 4.40 2.69 -7.42; Mo -2.17 3.74 8.34; Mo 2.18 -3.73 -8.34; Mo 2.28 3.74 8.34; Mo -2.28 -3.73 -8.34; Mo -4.40 -0.12 8.34; Mo 4.40 0.12 -8.34; Mo -0.05 -2.44 -9.24; Mo -2.17 1.16 9.24; Mo 2.28 1.16 9.24; Mo 2.18 1.42 -9.24; Mo -2.28 1.42 -9.24; Mo 0.06 -2.70 9.24; Mo 0.05 2.45 10.13; Mo 2.18 -1.16 -10.13; Mo -2.28 -1.16 -10.13; Mo -2.18 -1.41 10.13; Mo 2.28 -1.41 10.13; Mo -0.05 2.70 -10.13; Mo -4.51 -2.44 -9.24; Mo -4.40 -2.70 9.23; Mo 0.06 -0.13 11.06; Mo -0.06 0.13 -11.06; Mo 4.51 2.45 10.12; Mo 4.41 2.70 -10.13; Mo -2.17 3.73 11.06; Mo 2.17 -3.72 -11.06; Mo -2.28 -3.72 -11.06; Mo 2.28 3.73 11.06; Mo -4.40 -0.13 11.06; Mo 4.40 0.13 -11.06; Mo -0.05 -2.44 -11.99; Mo -2.18 1.17 11.99; Mo 2.28 1.17 11.99; Mo 2.18 1.41 -11.99; Mo -2.28 1.41 -11.99; Mo 0.05 -2.69 11.99; Mo 0.06 2.44 12.69; Mo 2.17 -1.15 -12.70; Mo -2.28 -1.15 -12.70; Mo -2.17 -1.41 12.69; Mo 2.28 -1.41 12.69; Mo -0.05 2.71 -12.70; Mo -4.51 -2.44 -11.99; Mo -4.40 -2.69 11.99; Mo 4.51 2.44 12.69; Mo 4.40 2.71 -12.70; Mo 0.00 0.01 -13.91; Mo -2.23 -3.85 -13.91; Mo 2.23 -3.85 -13.91; Mo 4.46 0.01 -13.91"}, "run_times": ["relaxations with the learned potential PET-MAD, which propose the guest's sites, 3 runs (120 to 128 atoms): 67 to 133 s each on 16 vCPUs (AMD EPYC).", "r²SCAN relaxation, 13 runs (120 to 129 atoms): 177 to 1,985 s each on 8 vCPUs (AMD EPYC).", "r²SCAN single point, with a search for lower electronic states, in the DFT code (128 atoms): 340 s on 16 vCPUs (AMD EPYC).", "r²SCAN single point, with a search for lower electronic states, in the DFT code, 11 runs (120 to 128 atoms): 33 to 70 s each on one H200.", "PBEsol stresses of the perfect crystal, for its lattice, in the DFT code (1 atoms): 5 s on 16 vCPUs (AMD EPYC).", "PBEsol single point, with a search for lower electronic states, in the DFT code, 5 runs (120 to 128 atoms): 24 to 29 s each on one H200.", "PBEsol single point, with a search for lower electronic states, in the DFT code (128 atoms): 144 s on 16 vCPUs (AMD EPYC).", "RPBE stresses of the perfect crystal, for its lattice, in the DFT code (1 atoms): 4 s on 16 vCPUs (AMD EPYC).", "RPBE single point, with a search for lower electronic states, in the DFT code, 4 runs (120 to 128 atoms): 20 to 32 s each on one H200.", "RPBE single point, with a search for lower electronic states, in the DFT code (128 atoms): 100 s on 16 vCPUs (AMD EPYC).", "r²SCAN relaxation, in which at least one calculation stopped for want of memory, 4 runs: 527 to 828 s each on 8 vCPUs (AMD EPYC, Intel Xeon).", "r²SCAN relaxation, 4 runs (120 to 121 atoms): 16 to 23 s each on one H200.", "RPBE single point, with a search for lower electronic states, in the DFT code (120 atoms): 25 s on one H100."]}